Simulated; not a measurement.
{"subject": "Diffusion of W along the coincidence interface of Rh(111) with Ta-terminated WC-type TaN(0001)", "series": ["Solutes and the host's own atoms diffusing along the coincidence interface of Rh(111) with Ta-terminated WC-type TaN(0001), in which the moving element changes", "Diffusion of W along interfaces of Rh (fcc), in which the liner or cap changes"], "method": "Plane-wave PAW r²SCAN, at a cutoff of 510 eV, with no spin–orbit coupling, zero-point energy, tunnelling or entropy. The periodic cell has 187 sites and one defect, 10.7 Å from its images. Its size is fixed, as are the atoms at its second interface, 13.3 Å away through the Rh and 10.9 Å on the other side. The perfect crystal's cell has 108 sites, and meshes that are about as dense. A learned potential proposed the defect's forms and the hops between them, some of several atoms at once, from 4.5 Å into the Rh, where heights are negative, to 1.0 Å beyond the interface. The guest wasn't tried on the sites of the TaN or inside that, where it may lie lower. An optimiser of ours then relaxed on r²SCAN's forces the forms that might be lowest, and the forms and saddles of the lowest routes, aiming at 0.03 eV/Å, on 4 k-points and with a Gaussian smearing of 0.25 eV. Those runs had no spin. It passed by those of the host's hops that the potential, corrected by the case's DFT results, put about 0.3 eV or more under their route's top. Hops in which atoms pass from site to site in a ring round the cell were left out. Each relaxed hop was traced from end to end, in steps that move no atom by more than about 1 Å, so a short one may have no points but its ends and its top. No frequencies were calculated. Each energy is a single point on 25 k-points, with a search for lower electronic states, extrapolated from a smearing of 0.15 eV. There the program solves a few k-points and interpolates to the rest, and the search's trials take a coarser mesh. The other methods are such single points on r²SCAN's deciding structures, on 25 k-points, scaled to their own volume of Rh: PBEsol (480 eV, lengths × 0.9943) and RPBE (480 eV, lengths × 1.0142). Lengths, charges and moments are r²SCAN's. A route is a chain of hops that carries W on without end, at least partly along the named direction, and its migration barrier is its highest point over that defect's lowest form. A guest and its vacancy or extra atom travel together, within about half the cell's width, so routes on which they part are left out. Each activation energy counts from the lowest state in its own cell, so where the interface binds the mover it can have a higher one than the crystal and still carry more. An activation energy adds the cost of forming that defect from the lowest state of W in the same cell, with the host's atoms taken from or given to the perfect crystal.", "known_errors": "In random cases without a gap, a second search, twice as hard and on another potential, changed the easiest direction's value by 0.03 eV on average (2% of the mean value), and by over 0.1 eV in 4 of 32, and the other direction's by 0.02 eV on average (1% of the mean value), and by over 0.1 eV in 3 of 32. In tests, mostly of metals' grain boundaries, a new search in a cell of about twice the area changed the easiest direction's value by 0.15 eV on average (8% of the mean value), and by over 0.1 eV in 7 of 12, and the other direction's by 0.13 eV on average (6% of the mean value), and by over 0.1 eV in 3 of 11. One ordered boundary or interface at 0 K isn't a real one, which is more disordered and has many routes.", "lab_check": "This sort missed its lab check, of activation energies along wires' interfaces. Differences between liners or caps were off by 0.39 eV, or 128% of their measured size. Real liners and caps are often amorphous, and ours are crystals.", "clean_interface": {"method": "r²SCAN", "surface_cells_of_wire_and_partner": [16, 13], "angle_between_their_shortest_lattice_vectors_deg": 13.9, "wire_strain_percent": 0, "partner_principal_strains_percent": [1.5, 1.5], "wire_thickness_A": 13.3, "partner_thickness_A": 10.9, "wire_atoms_in_a_full_layer": 16, "wire_atoms_added_at_the_interface": 0, "wires_outer_layers": [{"atoms": 16, "spacing_from_the_partners_first_layer_A": 2.23}], "pairs_across_the_interface": {"Rh-N": {"shortest_A": 3.6}, "Rh-Ta": {"shortest_A": 2.46, "within_3.74_A": {"pairs_per_nm2": 54.0, "mean_A": 2.97}}}, "work_of_separation_J_m2": 5.8, "work_of_parting_one_layer_within_the_wire_J_m2": 3.48, "found_by": "learned potentials' searches over translations and the number of the wire's atoms, with the lowest forms relaxed in r²SCAN. The orientation and termination were chosen, and the interface was kept sharp."}, "doubts": ["Some of these results are doubtful; see the notes after them."], "in_the_perfect_crystal": [{"defect": "W on a site", "searched": {"PET-MAD": {"starts": 5, "forms": 1}, "r²SCAN": {"forms": 1}}, "forms": [{"form": "A", "W": {"neighbours_A": {"Rh": [2.67, 2.67, 2.67, 2.67, 2.67, 2.67, 2.67, 2.67, 2.67, 2.67, 2.67, 2.67]}, "next_atom_beyond_those_A": 3.8, "Voronoi_volume_A3": 13.5, "from_the_nearest_Rh_site_A": 0.0, "Bader_charge_e": 1.19}, "over_the_lowest_form_eV": {"r²SCAN": 0.0}}], "lowest_form_over_the_lowest_state_of_W_here_eV": {"r²SCAN": 0.0, "PBEsol": 0.0, "RPBE": 0.0}}, {"defect": "W in place of Rh, with one Rh vacancy", "searched": {"PET-MAD": {"starts": 20, "forms": 6, "paths": 12}, "r²SCAN": {"forms": 3, "paths": 1}}, "forms": [{"form": "A", "W": {"neighbours_A": {"Rh": [2.65, 2.65, 2.65, 2.65, 2.67, 2.67, 2.68, 2.69, 2.69, 2.69, 2.69, 2.72]}, "next_atom_beyond_those_A": 3.78, "Voronoi_volume_A3": 13.5, "from_the_nearest_Rh_site_A": 0.04, "Bader_charge_e": 1.2}, "emptiest_Rh_site_before_it_was_emptied": {"neighbours_A": {"Rh": [2.69, 2.69, 2.69, 2.69, 2.69, 2.69, 2.69, 2.69, 2.69, 2.69, 2.69, 2.69]}, "next_atom_beyond_those_A": 3.8, "Voronoi_volume_A3": 13.7}, "nearest_atom_to_that_site_now_A": 2.64, "W_to_that_A": 5.33, "over_the_lowest_form_eV": {"r²SCAN": 0.0}}, {"form": "B", "W": {"neighbours_A": {"Rh": [2.67, 2.67, 2.67, 2.67, 2.67, 2.67, 2.67, 2.67, 2.67, 2.67, 2.67, 2.67]}, "next_atom_beyond_those_A": 3.8, "Voronoi_volume_A3": 13.5, "from_the_nearest_Rh_site_A": 0.0, "Bader_charge_e": 1.19}, "emptiest_Rh_site_before_it_was_emptied": {"neighbours_A": {"Rh": [2.69, 2.69, 2.69, 2.69, 2.69, 2.69, 2.69, 2.69, 2.69, 2.69, 2.69, 2.69]}, "next_atom_beyond_those_A": 3.8, "Voronoi_volume_A3": 13.7}, "nearest_atom_to_that_site_now_A": 2.63, "W_to_that_A": 7.11, "over_the_lowest_form_eV": {"r²SCAN": 0.05}}, {"form": "C", "W": {"neighbours_A": {"Rh": [2.62, 2.62, 2.62, 2.62, 2.67, 2.67, 2.67, 2.69, 2.69, 2.69, 2.69]}, "next_atom_beyond_those_A": 3.75, "Voronoi_volume_A3": 14.3, "from_the_nearest_Rh_site_A": 0.04, "Bader_charge_e": 1.18}, "emptiest_Rh_site_before_it_was_emptied": {"neighbours_A": {"Rh": [2.69, 2.69, 2.69, 2.69, 2.69, 2.69, 2.69, 2.69, 2.69, 2.69, 2.69, 2.69]}, "next_atom_beyond_those_A": 3.8, "Voronoi_volume_A3": 13.7}, "nearest_atom_to_that_site_now_A": 2.62, "W_to_that_A": 2.65, "over_the_lowest_form_eV": {"r²SCAN": 0.16}}], "lowest_form_over_the_lowest_state_of_W_here_eV": {"r²SCAN": 1.73, "PBEsol": 1.96, "RPBE": 1.62}, "main_hops": [{"hop": 1, "between_forms": ["C", "C"], "atoms_that_move_A": [["W", 2.61]], "W_at_the_top": {"neighbours_A": {"Rh": [2.43, 2.43, 2.43, 2.43, 2.89, 2.89, 2.91, 2.91]}, "next_atom_beyond_those_A": 3.53, "Voronoi_volume_A3": 16.9, "Bader_charge_e": 1.17}, "top_over_its_two_ends_eV": {"r²SCAN": [2.28, 2.28]}, "top_over_the_lowest_form_eV": {"r²SCAN": 2.44}}], "lowest_route_in_any_direction": {"hops_in_a_repeat": 4, "repeat_A": 2.69, "highest_hop": 1, "migration_barrier_eV": {"r²SCAN": 2.44, "PBEsol": 2.48, "RPBE": 2.28}}}, {"defect": "W as an interstitial, or on a site beside an interstitial Rh atom", "not_calculated": "The learned potential put this defect's forms, and any routes that it found, over 1 eV above another's."}], "at_the_interface": [{"defect": "W on a site", "searched": {"PET-MAD": {"starts": 28, "forms": 12}, "r²SCAN": {"forms": 5}}, "forms": [{"form": "A", "W": {"height_A": -3.36, "neighbours_A": {"Rh": [2.65, 2.65, 2.65, 2.66, 2.66, 2.67, 2.67, 2.67, 2.67, 2.74, 2.74, 2.75]}, "next_atom_beyond_those_A": 3.81, "Voronoi_volume_A3": 13.6, "from_the_nearest_Rh_site_A": 0.02, "Bader_charge_e": 1.15}, "over_the_lowest_form_eV": {"r²SCAN": 0.0}}, {"form": "B", "W": {"height_A": -3.37, "neighbours_A": {"Rh": [2.63, 2.64, 2.65, 2.65, 2.65, 2.65, 2.68, 2.7, 2.7, 2.71, 2.73, 2.82]}, "next_atom_beyond_those_A": 3.74, "Voronoi_volume_A3": 13.6, "from_the_nearest_Rh_site_A": 0.01, "Bader_charge_e": 1.14}, "over_the_lowest_form_eV": {"r²SCAN": 0.03}}, {"form": "C", "W": {"height_A": -3.34, "neighbours_A": {"Rh": [2.62, 2.64, 2.67, 2.67, 2.67, 2.67, 2.67, 2.69, 2.72, 2.72, 2.76, 2.82]}, "next_atom_beyond_those_A": 3.76, "Voronoi_volume_A3": 13.8, "from_the_nearest_Rh_site_A": 0.01, "Bader_charge_e": 1.13}, "over_the_lowest_form_eV": {"r²SCAN": 0.06}}], "lowest_form_over_the_lowest_state_of_W_here_eV": {"r²SCAN": 0.0, "PBEsol": 0.0, "RPBE": 0.0}}, {"defect": "W in place of Rh, with one Rh vacancy", "searched": {"PET-MAD": {"starts": 292, "forms": 293, "paths": 681}, "r²SCAN": {"forms": 49, "paths": 19, "further_tops_looked_at": 21}}, "forms": [{"form": "A", "W": {"height_A": -3.36, "neighbours_A": {"Rh": [2.65, 2.65, 2.65, 2.65, 2.66, 2.66, 2.67, 2.68, 2.68, 2.75, 2.75, 2.75]}, "next_atom_beyond_those_A": 3.8, "Voronoi_volume_A3": 13.6, "from_the_nearest_Rh_site_A": 0.08, "Bader_charge_e": 1.14}, "emptiest_Rh_site_before_it_was_emptied": {"height_A": -1.27, "neighbours_A": {"Ta": [2.46], "Rh": [2.62, 2.63, 2.64, 2.66, 2.66, 2.68, 2.7, 2.71, 2.72]}, "next_atom_beyond_those_A": 3.44, "Voronoi_volume_A3": 14.2}, "nearest_atom_to_that_site_now_A": 2.29, "W_to_that_A": 5.81, "over_the_lowest_form_eV": {"r²SCAN": 0.0}}, {"form": "B", "W": {"height_A": -3.35, "neighbours_A": {"Rh": [2.63, 2.64, 2.65, 2.66, 2.66, 2.67, 2.67, 2.69, 2.7, 2.7, 2.72, 2.79]}, "next_atom_beyond_those_A": 3.77, "Voronoi_volume_A3": 13.6, "from_the_nearest_Rh_site_A": 0.1, "Bader_charge_e": 1.13}, "emptiest_Rh_site_before_it_was_emptied": {"height_A": -1.27, "neighbours_A": {"Ta": [2.46], "Rh": [2.62, 2.63, 2.64, 2.66, 2.66, 2.68, 2.7, 2.71, 2.72]}, "next_atom_beyond_those_A": 3.44, "Voronoi_volume_A3": 14.2}, "nearest_atom_to_that_site_now_A": 2.29, "W_to_that_A": 3.59, "over_the_lowest_form_eV": {"r²SCAN": 0.05}}, {"form": "C", "W": {"height_A": -3.36, "neighbours_A": {"Rh": [2.63, 2.63, 2.64, 2.65, 2.66, 2.67, 2.67, 2.7, 2.7, 2.7, 2.76, 2.84]}, "next_atom_beyond_those_A": 3.74, "Voronoi_volume_A3": 13.7, "from_the_nearest_Rh_site_A": 0.1, "Bader_charge_e": 1.13}, "emptiest_Rh_site_before_it_was_emptied": {"height_A": -1.27, "neighbours_A": {"Ta": [2.46], "Rh": [2.62, 2.63, 2.64, 2.66, 2.66, 2.68, 2.7, 2.71, 2.72]}, "next_atom_beyond_those_A": 3.44, "Voronoi_volume_A3": 14.2}, "nearest_atom_to_that_site_now_A": 2.29, "W_to_that_A": 4.72, "over_the_lowest_form_eV": {"r²SCAN": 0.06}}, {"form": "D", "W": {"height_A": -1.28, "neighbours_A": {"Rh": [2.53, 2.54, 2.57, 2.6, 2.61, 2.7, 2.72, 2.78], "Ta": [2.85, 2.91]}, "next_atom_beyond_those_A": 3.27, "Voronoi_volume_A3": 15.3, "from_the_nearest_Rh_site_A": 0.22, "Bader_charge_e": 0.8}, "emptiest_Rh_site_before_it_was_emptied": {"height_A": -1.13, "neighbours_A": {"Ta": [2.48, 3.06, 3.14], "Rh": [2.61, 2.62, 2.69, 2.7, 2.71, 2.75, 2.76, 2.77, 2.8]}, "next_atom_beyond_those_A": 3.75, "Voronoi_volume_A3": 14.5}, "nearest_atom_to_that_site_now_A": 1.98, "W_to_that_A": 2.63, "over_the_lowest_form_eV": {"r²SCAN": 1.02}}, {"form": "E", "W": {"height_A": -1.32, "neighbours_A": {"Rh": [2.48, 2.53, 2.53, 2.58, 2.62, 2.66, 2.78, 2.93], "Ta": [2.7]}, "next_atom_beyond_those_A": 3.18, "Voronoi_volume_A3": 15.3, "from_the_nearest_Rh_site_A": 0.23, "Bader_charge_e": 0.79}, "emptiest_Rh_site_before_it_was_emptied": {"height_A": -1.08, "neighbours_A": {"Rh": [2.58, 2.66, 2.66, 2.69, 2.75, 2.75, 2.76, 2.79, 2.88], "Ta": [2.67, 2.69, 3.06]}, "next_atom_beyond_those_A": 3.8, "Voronoi_volume_A3": 14.4}, "nearest_atom_to_that_site_now_A": 2.38, "W_to_that_A": 2.56, "over_the_lowest_form_eV": {"r²SCAN": 1.63}}], "lowest_form_over_the_lowest_state_of_W_here_eV": {"r²SCAN": 1.35, "PBEsol": 1.44, "RPBE": 1.29}, "main_hops": [{"hop": 1, "between_forms": ["one that isn't listed", "one that isn't listed"], "atoms_that_move_A": [["Rh", 2.04]], "Rh_at_the_top": {"height_A": -0.97, "neighbours_A": {"Ta": [2.57, 2.66], "Rh": [2.6, 2.62], "W": [2.66]}, "next_atom_beyond_those_A": 3.01, "Voronoi_volume_A3": 17.6, "Bader_charge_e": -0.6}, "top_over_the_lowest_form_eV": {"r²SCAN": 2.29}}, {"hop": 2, "between_forms": ["E", "D"], "atoms_that_move_A": [["W", 2.49]], "W_at_the_top": {"height_A": -1.23, "neighbours_A": {"Rh": [2.41, 2.51, 2.55, 2.58, 2.7, 3.0], "Ta": [2.79, 2.85]}, "next_atom_beyond_those_A": 3.11, "Voronoi_volume_A3": 15.6, "Bader_charge_e": 0.76}, "top_over_its_two_ends_eV": {"r²SCAN": [0.72, 1.34]}, "top_over_the_lowest_form_eV": {"r²SCAN": 2.35}}], "lowest_route_along_[-101]": {"highest_hop": 2, "migration_barrier_eV": {"r²SCAN": 2.35, "PBEsol": 2.62, "RPBE": 2.17}}, "lowest_route_along_[1-21]": {"highest_hop": 2, "migration_barrier_eV": {"r²SCAN": 2.35, "PBEsol": 2.62, "RPBE": 2.17}}}, {"defect": "W as an interstitial, or on a site beside an interstitial Rh atom", "not_calculated": "The learned potential put this defect's forms, and any routes that it found, over 1 eV above another's."}], "result": {"in the perfect crystal": {"carried_in_r²SCAN_by": "W in place of Rh, with one Rh vacancy", "activation_energy_eV": {"r²SCAN": 4.17, "PBEsol": 4.44, "RPBE": 3.9}}, "along [-101]": {"carried_in_r²SCAN_by": "W in place of Rh, with one Rh vacancy", "activation_energy_eV": {"r²SCAN": 3.7, "PBEsol": 4.06, "RPBE": 3.46}}, "along [1-21]": {"carried_in_r²SCAN_by": "W in place of Rh, with one Rh vacancy", "activation_energy_eV": {"r²SCAN": 3.7, "PBEsol": 4.06, "RPBE": 3.46}}, "segregation_energy_eV_negative_if_bound": {"r²SCAN": 0.22, "PBEsol": 0.17, "RPBE": 0.19}, "easiest_top_over_the_lowest_state_in_the_perfect_crystal_eV": {"r²SCAN": 3.92, "PBEsol": 4.23, "RPBE": 3.65}, "easiest_direction_less_the_perfect_crystal_eV": {"r²SCAN": -0.47, "PBEsol": -0.38, "RPBE": -0.44}, "agreement": "The methods agree on the sign. In r²SCAN, PBEsol and RPBE the activation energy is lower along the interface. They span 0.09 eV, or 19% of the largest.", "with_the_segregation_energy_counted": {"about": "That difference plus the segregation energy is the change in the activation energy of the flux of W, while it's dilute and in equilibrium with the perfect crystal. A strongly bound one soon fills its sites, and then gains less.", "easiest_direction_less_the_perfect_crystal_eV": {"r²SCAN": -0.25, "PBEsol": -0.21, "RPBE": -0.25}, "agreement": "The methods agree on the sign. In r²SCAN, PBEsol and RPBE that flux has a lower activation energy along the interface. They span 0.04 eV, or 16% of the largest."}, "log10_rates": {"about": "The common logarithm of (kT/h) exp(−E/kT), per second, with that activation energy as E. The prefactor is assumed, and entropies and correlation are left out, so it may be off by a few powers of ten.", "at_100_C": {"easiest direction": {"r²SCAN": -37.1, "PBEsol": -41.9, "RPBE": -33.8, "spread": 8.1}, "perfect crystal": {"r²SCAN": -43.4, "PBEsol": -47.1, "RPBE": -39.8, "spread": 7.3}}, "at_400_C": {"easiest direction": {"r²SCAN": -14.6, "PBEsol": -17.2, "RPBE": -12.8, "spread": 4.4}, "perfect crystal": {"r²SCAN": -18.1, "PBEsol": -20.1, "RPBE": -16.1, "spread": 4.0}}}}, "structures": {"of": "W in place of Rh, with one Rh vacancy, at the interface, relaxed in r²SCAN", "cell_A": [[10.7495, 0.0, 0.0], [-5.3747, 9.3093, 0.0], [-5.3747, 3.1031, 24.1894]], "interface_at_z_A": 12.09, "symbols": "N N N N N N N N N N N N N Ta Ta Ta Ta Ta Ta Ta Ta Ta Ta Ta Ta Ta Rh Rh Rh Rh Rh Rh Rh Rh Rh Rh Rh Rh Rh Rh Rh Rh Ta Ta Ta Ta Ta Ta Ta Ta Ta Ta Ta Ta Ta N N N N N N N N N N N N N Ta Ta Ta Ta Ta Ta Ta Ta Ta Ta Ta Ta Ta N N N N N N N N N N N N N Ta Ta Ta Ta Ta Ta Ta Ta Ta Ta Ta Ta Ta Rh Rh Rh Rh Rh Rh Rh Rh Rh Rh Rh Rh Rh Rh Rh Rh Rh Rh Rh Rh Rh Rh Rh Rh Rh Rh Rh Rh Rh Rh Rh Rh Rh Rh Rh Rh Rh Rh Rh Rh Rh Rh Rh Rh Rh Rh Rh Rh Rh Rh Rh Rh Rh Rh Rh Rh Rh Rh Rh Rh Rh Rh Rh Rh Rh Rh Rh Rh Rh Rh Rh Rh Rh Rh Rh Rh Rh Rh W", "lowest_form_A": [[-4.19, 4.28, 20.4], [-6.25, 6.43, 20.37], [3.67, 3.55, 20.37], [2.47, 8.57, 20.37], [1.62, 5.72, 20.35], [0.8, 2.88, 20.37], [0.4, 10.71, 20.4], [-0.43, 7.85, 20.37], [-1.28, 5.03, 20.37], [-7.46, 11.48, 20.4], [-2.5, 10.01, 20.39], [-3.35, 7.15, 20.39], [-5.4, 9.31, 20.39], [-2.53, 3.9, 21.87], [-4.65, 5.93, 21.86], [5.28, 3.03, 21.87], [-6.62, 8.07, 21.86], [3.23, 5.2, 21.83], [-2.97, 11.68, 21.86], [-8.63, 10.22, 21.87], [1.27, 7.37, 21.83], [0.37, 4.59, 21.83], [-5.81, 11.04, 21.86], [-0.8, 9.49, 21.86], [-1.66, 6.72, 21.86], [-3.75, 8.82, 21.84], [0.38, 0.38, 0.05], [-6.38, 5.85, 24.04], [-7.96, 8.1, 24.03], [-3.88, 7.31, 0.05], [3.0, 0.16, 0.05], [-3.61, 5.72, 24.09], [-5.05, 8.05, 24.04], [-6.5, 10.25, 24.09], [0.36, 3.27, 24.04], [-1.03, 5.54, 24.03], [-2.44, 8.08, 24.04], [-3.77, 10.33, 24.04], [3.1, 3.51, 24.03], [1.62, 5.72, 23.97], [0.14, 8.04, 24.04], [-1.14, 10.49, 24.09], [-2.58, 3.88, 13.19], [-4.66, 5.94, 13.21], [5.22, 3.05, 13.21], [-6.66, 8.11, 13.2], [3.22, 5.21, 13.25], [2.37, 2.39, 13.22], [2.02, 10.27, 13.05], [1.25, 7.38, 13.23], [0.35, 4.59, 13.25], [-0.49, 1.76, 13.19], [-0.85, 9.49, 13.22], [-1.7, 6.69, 13.21], [-3.78, 8.83, 13.2], [-4.23, 4.29, 14.67], [4.48, 6.44, 14.69], [3.64, 3.56, 14.71], [2.44, 8.61, 14.64], [1.6, 5.72, 14.72], [0.77, 2.88, 14.7], [0.35, 10.72, 14.65], [-0.45, 7.85, 14.69], [-1.31, 5.02, 14.69], [-2.14, 2.16, 14.62], [-2.54, 10.01, 14.68], [-3.37, 7.15, 14.66], [-5.43, 9.33, 14.66], [-2.55, 3.82, 16.08], [-4.61, 5.96, 16.09], [5.32, 3.09, 16.09], [-6.66, 8.12, 16.08], [3.25, 5.25, 16.11], [2.42, 2.38, 16.1], [2.02, 10.26, 16.05], [1.19, 7.4, 16.1], [0.35, 4.53, 16.1], [-5.84, 10.98, 16.08], [-0.87, 9.53, 16.09], [-1.71, 6.68, 16.09], [-3.78, 8.83, 16.08], [-4.19, 4.29, 17.53], [-6.25, 6.44, 17.53], [3.68, 3.56, 17.54], [2.44, 8.6, 17.52], [1.61, 5.72, 17.53], [0.78, 2.86, 17.53], [0.38, 10.73, 17.52], [-0.46, 7.87, 17.53], [-1.3, 5.01, 17.53], [-7.5, 11.45, 17.52], [-2.52, 10.01, 17.53], [-3.36, 7.15, 17.53], [-5.42, 9.31, 17.52], [-2.53, 3.81, 18.97], [-4.6, 5.96, 18.97], [5.34, 3.08, 18.98], [-6.65, 8.11, 18.96], [3.27, 5.24, 18.96], [-2.93, 11.68, 18.97], [-8.71, 10.26, 18.97], [1.21, 7.39, 18.96], [0.37, 4.53, 18.96], [-5.83, 10.98, 18.97], [-0.86, 9.53, 18.97], [-1.7, 6.68, 18.97], [-3.76, 8.82, 18.97], [-3.72, 8.81, 2.25], [0.32, 1.89, 2.19], [-1.06, 4.18, 2.15], [-2.43, 6.48, 2.17], [-0.99, 8.78, 2.18], [3.03, 1.79, 2.17], [1.67, 4.16, 2.13], [0.3, 6.48, 2.13], [1.7, 8.83, 2.14], [5.72, 1.81, 2.13], [4.34, 4.11, 2.15], [2.99, 6.49, 2.13], [4.36, 8.86, 2.17], [8.38, 1.87, 2.13], [7.0, 4.14, 2.13], [5.63, 6.46, 2.18], [-2.35, 8.03, 4.38], [1.68, 1.06, 4.39], [0.33, 3.4, 4.36], [-1.02, 5.71, 4.36], [0.34, 8.02, 4.35], [4.39, 1.04, 4.33], [3.02, 3.37, 4.37], [1.67, 5.71, 4.35], [3.02, 8.03, 4.35], [7.06, 1.05, 4.34], [5.7, 3.36, 4.34], [4.34, 5.69, 4.35], [-5.06, 8.03, 4.39], [-1.02, 1.08, 4.33], [-2.36, 3.39, 4.34], [-3.72, 5.68, 4.33], [-0.97, 7.26, 6.55], [-2.36, 9.59, 6.58], [1.68, 2.62, 6.56], [0.36, 4.93, 6.57], [1.69, 7.26, 6.58], [0.35, 9.59, 6.53], [4.38, 2.6, 6.55], [3.04, 4.92, 6.58], [4.36, 7.22, 6.55], [3.03, 9.56, 6.52], [7.07, 2.6, 6.51], [5.73, 4.92, 6.54], [-3.68, 7.27, 6.57], [-5.03, 9.56, 6.57], [-1.0, 2.59, 6.53], [-2.32, 4.94, 6.53], [0.35, 6.49, 8.78], [-1.02, 8.85, 8.75], [3.02, 1.82, 8.75], [1.71, 4.14, 8.78], [3.05, 6.47, 8.77], [1.66, 8.82, 8.76], [5.75, 1.83, 8.74], [4.43, 4.16, 8.76], [-4.96, 6.48, 8.74], [4.4, 8.76, 8.72], [8.41, 1.76, 8.7], [-3.61, 4.15, 8.69], [-2.31, 6.52, 8.73], [0.35, 1.76, 8.76], [-0.96, 4.13, 8.73], [1.69, 5.69, 11.11], [0.29, 8.06, 11.0], [3.16, 3.47, 11.06], [4.43, 5.76, 11.02], [2.9, 8.03, 10.99], [-0.93, 10.49, 10.98], [5.88, 3.4, 10.88], [-3.52, 5.66, 11.0], [-5.0, 7.98, 11.01], [-6.47, 10.22, 10.94], [-2.24, 3.21, 10.85], [-0.92, 5.57, 11.04], [-2.31, 8.07, 11.01], [-3.68, 10.34, 11.01], [0.46, 3.28, 11.04], [-3.68, 8.8, 8.74]], "top_of_the_easiest_route_A": [[-4.19, 4.28, 20.4], [-6.25, 6.43, 20.37], [3.67, 3.55, 20.37], [2.47, 8.57, 20.37], [1.62, 5.72, 20.35], [0.8, 2.88, 20.37], [0.4, 10.71, 20.4], [-0.43, 7.85, 20.37], [-1.28, 5.03, 20.37], [-7.46, 11.48, 20.4], [-2.5, 10.01, 20.39], [-3.35, 7.15, 20.39], [-5.4, 9.31, 20.39], [-2.53, 3.9, 21.87], [-4.65, 5.93, 21.86], [5.28, 3.03, 21.87], [-6.62, 8.07, 21.86], [3.23, 5.2, 21.83], [-2.97, 11.68, 21.86], [-8.63, 10.22, 21.87], [1.27, 7.37, 21.83], [0.37, 4.59, 21.83], [-5.81, 11.04, 21.86], [-0.8, 9.49, 21.86], [-1.66, 6.72, 21.86], [-3.75, 8.82, 21.84], [0.38, 0.38, 0.05], [-6.38, 5.85, 24.04], [-7.96, 8.1, 24.03], [-3.88, 7.31, 0.05], [3.0, 0.16, 0.05], [-3.61, 5.72, 24.09], [-5.05, 8.05, 24.04], [-6.5, 10.25, 24.09], [0.36, 3.27, 24.04], [-1.03, 5.54, 24.03], [-2.44, 8.08, 24.04], [-3.77, 10.33, 24.04], [3.1, 3.51, 24.03], [1.62, 5.72, 23.97], [0.14, 8.04, 24.04], [-1.14, 10.49, 24.09], [-2.44, 3.78, 13.17], [-4.6, 5.89, 13.22], [5.34, 2.99, 13.2], [-6.56, 8.05, 13.19], [3.3, 5.21, 13.24], [2.46, 2.31, 13.26], [2.1, 10.19, 13.24], [1.3, 7.34, 13.25], [0.44, 4.48, 13.19], [-0.34, 1.62, 13.24], [-0.8, 9.45, 13.22], [-1.62, 6.64, 13.16], [-3.68, 8.79, 13.23], [-4.14, 4.24, 14.65], [4.54, 6.4, 14.7], [3.72, 3.52, 14.7], [2.5, 8.55, 14.7], [1.65, 5.68, 14.7], [0.83, 2.82, 14.71], [0.42, 10.68, 14.69], [-0.41, 7.82, 14.69], [-1.23, 4.97, 14.66], [-2.05, 2.12, 14.68], [-2.46, 9.97, 14.71], [-3.31, 7.11, 14.67], [-5.36, 9.26, 14.7], [-2.49, 3.78, 16.08], [-4.55, 5.92, 16.09], [5.37, 3.06, 16.09], [-6.62, 8.08, 16.1], [3.3, 5.21, 16.1], [2.48, 2.34, 16.11], [2.07, 10.23, 16.1], [1.24, 7.36, 16.1], [0.41, 4.5, 16.09], [-5.79, 10.95, 16.1], [-0.83, 9.5, 16.1], [-1.66, 6.64, 16.08], [-3.72, 8.79, 16.1], [-4.15, 4.26, 17.53], [-6.21, 6.42, 17.53], [3.71, 3.54, 17.54], [2.48, 8.57, 17.54], [1.64, 5.7, 17.53], [0.82, 2.84, 17.54], [0.41, 10.71, 17.54], [-0.43, 7.84, 17.53], [-1.26, 4.98, 17.52], [-7.46, 11.44, 17.54], [-2.49, 9.99, 17.54], [-3.32, 7.13, 17.53], [-5.38, 9.28, 17.54], [-2.51, 3.8, 18.97], [-4.58, 5.94, 18.97], [5.35, 3.07, 18.98], [-6.63, 8.1, 18.97], [3.28, 5.23, 18.96], [-2.91, 11.67, 18.97], [-8.7, 10.25, 18.98], [1.22, 7.38, 18.96], [0.39, 4.52, 18.96], [-5.81, 10.97, 18.98], [-0.84, 9.52, 18.98], [-1.68, 6.66, 18.96], [-3.74, 8.81, 18.98], [-3.78, 8.86, 2.24], [0.26, 1.93, 2.17], [-1.13, 4.23, 2.13], [-2.49, 6.52, 2.17], [-1.04, 8.83, 2.19], [2.97, 1.83, 2.18], [1.61, 4.2, 2.12], [0.25, 6.52, 2.12], [1.64, 8.88, 2.14], [5.65, 1.86, 2.14], [4.27, 4.16, 2.13], [2.93, 6.54, 2.12], [4.3, 8.91, 2.17], [8.31, 1.91, 2.13], [6.93, 4.19, 2.13], [5.56, 6.51, 2.17], [-2.44, 8.1, 4.37], [1.57, 1.12, 4.37], [0.22, 3.47, 4.32], [-1.1, 5.79, 4.33], [0.26, 8.09, 4.35], [4.28, 1.11, 4.36], [2.9, 3.45, 4.34], [1.58, 5.78, 4.32], [2.92, 8.1, 4.34], [6.96, 1.11, 4.33], [5.58, 3.45, 4.32], [4.23, 5.77, 4.34], [-5.16, 8.1, 4.38], [-1.12, 1.13, 4.34], [-2.46, 3.46, 4.31], [-3.82, 5.78, 4.34], [-1.1, 7.34, 6.52], [-2.47, 9.69, 6.54], [1.52, 2.71, 6.51], [0.23, 5.02, 6.54], [1.56, 7.34, 6.57], [0.21, 9.68, 6.55], [4.23, 2.71, 6.51], [2.89, 5.03, 6.56], [4.24, 7.34, 6.57], [2.88, 9.65, 6.53], [6.92, 2.7, 6.47], [5.58, 5.04, 6.5], [-3.8, 7.36, 6.54], [-5.17, 9.66, 6.54], [-1.14, 2.68, 6.49], [-2.45, 5.03, 6.48], [0.2, 6.56, 8.76], [-1.15, 8.97, 8.78], [2.82, 1.98, 8.7], [1.52, 4.25, 8.8], [2.9, 6.61, 8.8], [1.5, 8.94, 8.76], [5.54, 2.01, 8.69], [4.24, 4.31, 8.71], [-5.13, 6.61, 8.74], [4.19, 8.92, 8.79], [8.23, 1.91, 8.63], [-3.81, 4.32, 8.6], [-2.45, 6.63, 8.7], [-3.84, 8.91, 8.73], [0.16, 1.9, 8.69], [-1.15, 4.24, 8.65], [1.63, 5.81, 11.09], [-0.01, 7.83, 11.09], [3.15, 3.78, 11.11], [4.47, 6.34, 11.14], [2.58, 8.22, 11.08], [0.77, 10.38, 11.1], [5.65, 3.73, 10.84], [-3.56, 5.81, 10.96], [-5.01, 9.08, 11.14], [-7.1, 10.52, 11.11], [-2.6, 3.43, 10.66], [-0.88, 5.22, 11.12], [-2.5, 8.18, 10.96], [0.8, 2.58, 11.12], [-1.77, 10.57, 10.86]]}, "notes_on_the_results": {"doubts": ["For W in place of Rh, with one Rh vacancy, at the interface: the host can rebuild around it into a structure that is 0.91 eV lower in r²SCAN, at the relaxations' settings. That was set aside, so its forms here are only metastable, and a route through rebuilt ones might have a lower top."]}, "run_times": ["search for forms and paths on the learned potential PET-MAD, 21 runs (107 to 187 atoms): 2 to 2,628 s each on 8 vCPUs (AMD EPYC, Intel Xeon).", "search for forms and paths on the learned potential PET-MAD, 2 runs (186 to 188 atoms): 5,367 to 9,425 s each on 16 vCPUs (AMD EPYC, Intel Xeon).", "force constants on the learned potential PET-MAD, from which DFT's optimiser starts, 27 runs (186 to 187 atoms): 52 to 382 s each on 8 vCPUs (AMD EPYC, Intel Xeon).", "r²SCAN relaxations of forms, paths and saddles in the DFT code, 28 runs (186 to 187 atoms): 19 to 435 s each on one H100.", "r²SCAN single point, with a search for lower electronic states, in the DFT code, 12 runs (108 to 187 atoms): 38 to 117 s each on one H100.", "PBEsol stresses of the perfect crystal, for its lattice, in the DFT code (1 atoms): 6 s on 16 vCPUs (AMD EPYC).", "PBEsol single point, with a search for lower electronic states, in the DFT code, 9 runs (107 to 187 atoms): 22 to 58 s each on one H100.", "RPBE stresses of the perfect crystal, for its lattice, in the DFT code (1 atoms): 5 s on 16 vCPUs (AMD EPYC).", "RPBE single point, with a search for lower electronic states, in the DFT code, 9 runs (107 to 187 atoms): 24 to 77 s each on one H100.", "r²SCAN single point, with a search for lower electronic states, in the DFT code (187 atoms): 94 s on one H200.", "PBEsol single point, with a search for lower electronic states, in the DFT code, 2 runs (108 to 187 atoms): 21 to 45 s each on one H200.", "RPBE single point, with a search for lower electronic states, in the DFT code, 2 runs (108 to 187 atoms): 22 to 50 s each on one H200.", "r²SCAN relaxations of forms, paths and saddles in the DFT code, 5 runs (107 to 108 atoms): 242 to 869 s each on 8 vCPUs (AMD EPYC, Intel Xeon).", "r²SCAN single point, with a search for lower electronic states, in the DFT code, 4 runs (107 atoms): 308 to 696 s each on 16 vCPUs (AMD EPYC, AMD EPYC 9755)."]}